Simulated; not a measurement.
{"material": "Ibam Ba₂ZnSb₂(110) on P3m1 CuScS₂(11-20)", "family": "junctions of semiconductors and insulators", "design": {"substrate": "CuScS2", "film": "Ba2ZnSb2", "fit": 1}, "method": "One abrupt interface between two stoichiometric slabs in vacuum, at 0 K, with the film strained to the substrate. Indices are on the axes of each space group's standard setting. Each crystal was relaxed beforehand in r²SCAN+rVV10 in VASP. The learned potential PET-MAD ranked its faces and endings, and with D3 chose the arrangement, and but for magnetic metals and some other magnets set the film's thinning and inner displacements and each slab's far face, which DFT holds as they are. r²SCAN+rVV10 in our DFT code (PAW, 480 eV, dipole correction) relaxed up to 6 Å on each side of the interface, and the same atoms of each slab alone, for up to three pairs of endings. The values are those of the pair with the highest work of separation less the cost of its two cuts, which is the potential's less what the bare slabs gain in DFT. Band edges are those of the unstrained bulk crystals in HSE06, plus any spin–orbit shift from r²SCAN in VASP, lined up by the atoms' potentials in each slab's middle, and followed to the interface along any field there.", "check_against_measurements": {"summary": "The valence offsets were compared with published measurements on 103 pairs, whatever face was measured, and the conduction offsets on 40, many of them derived from measured gaps. They were 0.91 and 0.93 eV off (root mean square). Half of the valence offsets were within 0.38 eV, but 19 missed by over 1 eV, and the worst by 3.9 eV. Sorted afterwards, those with a face that is said to be made neutral by a partly filled plane, or with a warning of a field, did no better than predicting no change, and those with a gap of over 6 eV were about 1.2 eV off. The work and the dipole are unchecked. About a fifth of the library was added after this comparison: most of its magnets, ordered alloys and semimetals, every crystal of over 24 atoms, and those with Pr, Nd or a noble gas.", "properties": {"valence offset": {"bar": "missed, with a mean error in a change of 0.92 eV, against a bar of 0.35 and 1.76 for predicting no change", "least_change_taken_as_resolved": "0.95 eV"}, "conduction offset": {"bar": "missed, with a mean error in a change of 0.70 eV, against a bar of 0.35 and 1.42 for predicting no change", "least_change_taken_as_resolved": "0.95 eV"}}}, "known_limit": "Our DFT code often warns that a k-mesh, which is shifted off Γ, lacks the crystal's symmetry. For 107 bulk crystals with that warning, the HSE06 gaps were within 0.1 eV of VASP's. Its effect on the slabs is untested.", "warnings": ["Nothing tests how far the two crystals would react in time, or whether this interface could be grown. Other faces, endings or oxygen contents can give very different values."], "substrate": {"formula": "CuScS2", "space_group": "P3m1", "lattice_lengths_A": [3.725, 3.725, 5.982], "face": "(11-20)", "cells_in_the_ending": 1, "outer_planes_before_relaxing": "CuScS₂, CuScS₂ at 1.9 Å", "on_the_relaxed_bare_face": "each element's outermost atom lies at a depth of 0.0 Å for S, 0.4 Å for Sc and 0.6 Å for Cu", "hse06_gap_eV": 1.85, "r2scan_rvv10_gap_without_spin_orbit_coupling_eV": 1.05, "spin_orbit_coupling_included": true, "bare_ionisation_energy_eV": 5.45, "bare_electron_affinity_eV": 3.61}, "film": {"formula": "Ba2ZnSb2", "space_group": "Ibam", "lattice_lengths_A": [7.205, 14.174, 6.968], "face": "(110)", "cells_in_the_ending": 1, "outer_planes_before_relaxing": "Ba, Sb at 0.8 Å, Ba at 1.8 Å, Sb at 2.2 Å", "on_the_relaxed_bare_face": "each element's outermost atom lies at a depth of 0.0 Å for Ba, 0.5 Å for Sb and 2.6 Å for Zn", "note": "The lattice lengths are the unstrained crystal's, and the bare levels the strained film's.", "hse06_gap_eV": 0.62, "r2scan_rvv10_gap_without_spin_orbit_coupling_eV": 0.56, "spin_orbit_coupling_included": true, "bare_ionisation_energy_eV": 2.65, "bare_electron_affinity_eV": 2.04}, "fit": "2 cells of Ba₂ZnSb₂(110) on 3 of CuScS₂(11-20), with [1-11] along [1-101], in 115.8 Å² and 224 atoms; the film is strained by +3.6% and +0.9% in the plane and −1.4% along its normal", "values": {"valence_offset_eV": 1.36, "conduction_offset_eV": 0.13, "work_of_separation_J_per_m2": 0.78, "shortest_distance_across_A": 2.63, "interface_dipole_eV": -1.44, "alignment": "between types I and II, as the two conduction edges are nearly level"}, "standard_errors": {}, "definitions": {"valence_offset_eV": "The film's valence edge less the substrate's.", "conduction_offset_eV": "The film's conduction edge less the substrate's.", "work_of_separation_J_per_m2": "The energy to part the interface into two relaxed slabs, with the film still strained.", "shortest_distance_across_A": "The shortest distance between an atom of the substrate and one of the film.", "interface_dipole_eV": "How far joining raises the film's levels against the substrate's, from where a common vacuum level puts them."}, "search": ["the learned potential PET-MAD, with D3's dispersion, relaxed 32 placings, and has a work of separation of 0.81 J/m² for this one", "CuScS₂ ends, before relaxing and in one cell of its face, in CuScS₂, CuScS₂ at 1.9 Å", "Ba₂ZnSb₂ ends, before relaxing and in one cell of its face, in Ba, Sb at 0.8 Å, Ba at 1.8 Å, Sb at 2.2 Å"], "other_endings": [], "bonding": "shortest distance across 2.63 Å (Sb–Cu, the film's atom first); contacts within 1.17 times their covalent radii and 0.7 Å of both atoms' shortest: Sb–Cu 0.9 per nm² at 2.63 Å, Ba–S 4.3 per nm² at 2.89–3.16 Å, Sb–Sc 1.7 per nm² at 2.98–3.05 Å, Ba–Cu 1.7 per nm² at 3.37–3.91 Å", "structure": {"cell_A": [[5.982, 6.451, 0.0], [-11.965, 6.451, 0.0], [0.0, 0.0, 60.48]], "symbols": "Cu Sc S S Cu Sc S S Cu Sc S S Cu Sc S S Cu Sc S S Cu Sc S S Cu Sc S S Cu Sc S S Cu Sc S S Cu Sc S S Cu Sc S S Cu Sc S S Cu Sc S S Cu Sc S S Cu Sc S S Cu Sc S S Cu Sc S S Cu Sc S S Cu Sc S S Cu Sc S S Cu Sc S S Cu Sc S S Cu Sc S S Cu Sc S S Cu Sc S S Cu Sc S S Cu Sc S S Cu Sc S S Cu Sc S S Cu Sc S S Cu Sc S S Cu Sc S S Cu Sc S S Cu Sc S S Cu Sc S S Cu Sc S S Ba Sb Ba Sb Zn Zn Sb Ba Sb Ba Ba Sb Ba Sb Zn Zn Sb Ba Sb Ba Ba Sb Ba Sb Zn Zn Sb Ba Sb Ba Ba Sb Ba Sb Zn Zn Sb Ba Sb Ba Ba Sb Ba Sb Zn Zn Sb Ba Sb Ba Ba Sb Ba Sb Zn Zn Sb Ba Sb Ba Ba Sb Ba Sb Zn Zn Sb Ba Sb Ba Ba Sb Ba Sb Zn Zn Sb Ba Sb Ba", "substrate_atoms": 144, "positions_from_the_learned_potential_A": [[-5.75, 3.69, 7.54], [-2.44, 7.5, 7.33], [-3.74, 9.51, 6.88], [-7.01, 5.47, 6.95], [-0.11, 6.39, 8.83], [-2.48, 10.71, 8.71], [-3.84, 6.4, 8.97], [-0.86, 8.62, 8.88], [-6.02, 3.25, 10.77], [-2.45, 7.52, 10.81], [-3.77, 9.68, 10.73], [-6.91, 5.38, 10.76], [-0.07, 6.45, 12.61], [-2.45, 10.75, 12.61], [-3.8, 6.45, 12.61], [-0.9, 8.6, 12.61], [-0.07, 9.68, 14.47], [-2.45, 7.53, 14.47], [-3.8, 9.68, 14.47], [-6.88, 5.38, 14.47], [-0.07, 6.45, 16.33], [-2.45, 10.75, 16.33], [-3.8, 6.45, 16.33], [-0.9, 8.6, 16.33], [-0.07, 9.68, 18.19], [-2.45, 7.53, 18.19], [-3.8, 9.68, 18.19], [-6.88, 5.38, 18.19], [-0.07, 6.45, 20.06], [-2.45, 10.75, 20.06], [-3.8, 6.45, 20.06], [-0.9, 8.6, 20.06], [-0.07, 9.68, 21.92], [-2.45, 7.53, 21.92], [-3.8, 9.68, 21.92], [-6.88, 5.38, 21.92], [-0.01, 6.49, 23.72], [-2.47, 10.76, 23.7], [-3.77, 6.44, 23.74], [-0.89, 8.62, 23.77], [-0.04, 9.51, 25.75], [-2.4, 7.54, 25.63], [-3.8, 9.68, 25.66], [-6.87, 5.28, 25.54], [0.21, 6.88, 26.94], [-2.29, 10.72, 27.26], [-3.87, 6.37, 27.22], [-1.01, 8.61, 27.63], [-5.75, 10.14, 7.54], [-8.43, 7.5, 7.33], [2.24, 3.06, 6.88], [4.95, 5.47, 6.95], [-6.09, 6.39, 8.83], [3.5, 4.26, 8.71], [-9.82, 6.4, 8.97], [-6.84, 8.62, 8.88], [-6.02, 9.7, 10.77], [-8.43, 7.52, 10.81], [2.21, 3.23, 10.73], [-6.91, 11.83, 10.76], [-6.05, 6.45, 12.61], [3.53, 4.3, 12.61], [-9.78, 6.45, 12.61], [-6.88, 8.6, 12.61], [-6.05, 9.68, 14.47], [-8.44, 7.53, 14.47], [2.18, 3.23, 14.47], [-6.88, 11.83, 14.47], [-6.05, 6.45, 16.33], [3.53, 4.3, 16.33], [-9.78, 6.45, 16.33], [-6.88, 8.6, 16.33], [-6.05, 9.68, 18.19], [-8.44, 7.53, 18.19], [2.18, 3.23, 18.19], [-6.88, 11.83, 18.19], [-6.05, 6.45, 20.06], [3.53, 4.3, 20.06], [-9.78, 6.45, 20.06], [-6.88, 8.6, 20.06], [-6.05, 9.68, 21.92], [-8.44, 7.53, 21.92], [2.18, 3.23, 21.92], [-6.88, 11.83, 21.92], [-6.02, 6.5, 23.75], [3.52, 4.3, 23.78], [-9.79, 6.46, 23.8], [-6.91, 8.61, 23.8], [-6.07, 9.59, 25.74], [-8.55, 7.55, 25.73], [2.25, 3.31, 25.74], [-6.79, 11.84, 25.74], [-5.89, 6.93, 26.61], [3.76, 4.39, 27.53], [-9.61, 6.27, 27.7], [-7.05, 8.57, 27.56], [0.23, 3.69, 7.54], [3.54, 7.5, 7.33], [-3.74, 3.06, 6.88], [-1.03, 5.47, 6.95], [5.87, 6.39, 8.83], [-2.48, 4.26, 8.71], [2.14, 6.4, 8.97], [-0.86, 2.17, 8.88], [-0.04, 3.25, 10.77], [3.54, 7.52, 10.81], [-3.77, 3.23, 10.73], [-0.93, 5.38, 10.76], [5.91, 6.45, 12.61], [-2.45, 4.3, 12.61], [2.18, 6.45, 12.61], [-0.9, 2.15, 12.61], [-0.07, 3.23, 14.47], [3.53, 7.53, 14.47], [-3.8, 3.23, 14.47], [-0.9, 5.38, 14.47], [5.91, 6.45, 16.33], [-2.45, 4.3, 16.33], [2.18, 6.45, 16.33], [-0.9, 2.15, 16.33], [-0.07, 3.23, 18.19], [3.53, 7.53, 18.19], [-3.8, 3.23, 18.19], [-0.9, 5.38, 18.19], [5.91, 6.45, 20.06], [-2.45, 4.3, 20.06], [2.18, 6.45, 20.06], [-0.9, 2.15, 20.06], [-0.07, 3.23, 21.92], [3.53, 7.53, 21.92], [-3.8, 3.23, 21.92], [-0.9, 5.38, 21.92], [5.91, 6.44, 23.8], [-2.44, 4.29, 23.72], [2.23, 6.46, 23.83], [-0.91, 2.14, 23.77], [0.01, 3.27, 25.54], [3.6, 7.53, 25.75], [-3.77, 3.19, 25.66], [-0.84, 5.42, 25.6], [-5.93, 12.82, 27.75], [-2.37, 4.39, 27.3], [2.18, 6.35, 27.74], [-0.79, 2.24, 27.37], [-6.81, 11.36, 53.6], [-5.34, 8.12, 53.05], [-8.36, 6.74, 51.91], [2.73, 3.79, 51.6], [-6.6, 9.42, 50.98], [-5.18, 6.3, 50.99], [-5.49, 11.95, 50.49], [-0.33, 2.54, 50.15], [-6.54, 7.56, 48.99], [3.86, 4.32, 48.29], [-9.57, 6.29, 47.47], [0.83, 3.06, 46.73], [-5.33, 8.1, 45.7], [-6.19, 11.55, 45.31], [-0.55, 4.36, 44.7], [0.89, 1.13, 44.73], [-8.42, 6.84, 44.12], [2.69, 3.84, 43.72], [-0.48, 2.43, 42.7], [-5.03, 12.1, 41.95], [-6.5, 7.61, 41.13], [3.9, 4.38, 40.39], [0.73, 2.98, 39.37], [-9.1, 6.42, 38.97], [-6.45, 5.68, 38.36], [-8.0, 8.91, 38.4], [-5.35, 8.17, 37.78], [-6.21, 11.62, 37.38], [2.6, 3.76, 36.36], [-7.94, 6.97, 35.62], [-0.44, 2.49, 34.8], [-5.0, 12.13, 34.04], [3.76, 4.24, 33.0], [-5.97, 7.8, 32.53], [-3.2, 7.09, 32.0], [-4.86, 10.29, 32.03], [0.73, 2.98, 31.51], [-9.19, 6.66, 30.77], [-6.51, 11.56, 30.01], [-4.62, 8.35, 29.34], [-3.82, 4.9, 53.6], [-2.35, 1.67, 53.05], [0.61, 6.74, 51.91], [-6.25, 3.79, 51.6], [-3.61, 2.97, 50.98], [3.79, 6.3, 50.99], [-2.5, 5.49, 50.49], [-3.32, 8.99, 50.15], [2.43, 7.56, 48.99], [-5.11, 4.32, 48.29], [-0.6, 6.29, 47.47], [-2.16, 9.51, 46.73], [-2.34, 1.65, 45.7], [-3.2, 5.09, 45.31], [-3.54, 10.81, 44.7], [-2.1, 7.58, 44.73], [0.56, 6.84, 44.12], [-6.28, 3.84, 43.72], [-3.47, 8.89, 42.7], [-2.04, 5.65, 41.95], [2.47, 7.61, 41.13], [-5.07, 4.38, 40.39], [-2.26, 9.43, 39.37], [-0.13, 6.42, 38.97], [2.52, 5.68, 38.36], [0.97, 8.91, 38.4], [-2.36, 1.72, 37.78], [-3.21, 5.16, 37.38], [-6.38, 3.76, 36.36], [1.03, 6.97, 35.62], [-3.43, 8.94, 34.8], [-1.97, 5.78, 34.04], [-5.15, 4.34, 32.92], [2.91, 7.75, 32.91], [-0.37, 0.54, 32.11], [-1.79, 3.8, 32.18], [-2.26, 9.64, 31.39], [0.0, 6.4, 30.67], [-3.07, 4.95, 30.15], [-2.26, 1.62, 29.76]], "relaxed_positions_A": [[-5.75, 3.69, 7.54], [-2.44, 7.5, 7.33], [-3.74, 9.51, 6.88], [-7.01, 5.47, 6.95], [-0.11, 6.39, 8.83], [-2.48, 10.71, 8.71], [-3.84, 6.4, 8.97], [-0.86, 8.62, 8.88], [-6.02, 3.25, 10.77], [-2.45, 7.52, 10.81], [-3.77, 9.68, 10.73], [-6.91, 5.38, 10.76], [-0.07, 6.45, 12.61], [-2.45, 10.75, 12.61], [-3.8, 6.45, 12.61], [-0.9, 8.6, 12.61], [-0.07, 9.68, 14.47], [-2.45, 7.53, 14.47], [-3.8, 9.68, 14.47], [-6.88, 5.38, 14.47], [-0.07, 6.45, 16.33], [-2.45, 10.75, 16.33], [-3.8, 6.45, 16.33], [-0.9, 8.6, 16.33], [-0.07, 9.68, 18.19], [-2.45, 7.53, 18.19], [-3.8, 9.68, 18.19], [-6.88, 5.38, 18.19], [-0.07, 6.45, 20.06], [-2.45, 10.75, 20.06], [-3.8, 6.45, 20.06], [-0.9, 8.6, 20.06], [-0.07, 9.68, 21.92], [-2.45, 7.53, 21.92], [-3.8, 9.68, 21.92], [-6.88, 5.38, 21.92], [-0.02, 6.5, 23.72], [-2.47, 10.76, 23.72], [-3.78, 6.44, 23.73], [-0.89, 8.63, 23.76], [-0.03, 9.53, 25.76], [-2.39, 7.55, 25.63], [-3.8, 9.69, 25.68], [-6.89, 5.27, 25.55], [0.24, 6.9, 26.91], [-2.28, 10.7, 27.31], [-3.86, 6.38, 27.21], [-0.99, 8.6, 27.62], [-5.75, 10.14, 7.54], [-8.43, 7.5, 7.33], [2.24, 3.06, 6.88], [4.95, 5.47, 6.95], [-6.09, 6.39, 8.83], [3.5, 4.26, 8.71], [-9.82, 6.4, 8.97], [-6.84, 8.62, 8.88], [-6.02, 9.7, 10.77], [-8.43, 7.52, 10.81], [2.21, 3.23, 10.73], [-6.91, 11.83, 10.76], [-6.05, 6.45, 12.61], [3.53, 4.3, 12.61], [-9.78, 6.45, 12.61], [-6.88, 8.6, 12.61], [-6.05, 9.68, 14.47], [-8.44, 7.53, 14.47], [2.18, 3.23, 14.47], [-6.88, 11.83, 14.47], [-6.05, 6.45, 16.33], [3.53, 4.3, 16.33], [-9.78, 6.45, 16.33], [-6.88, 8.6, 16.33], [-6.05, 9.68, 18.19], [-8.44, 7.53, 18.19], [2.18, 3.23, 18.19], [-6.88, 11.83, 18.19], [-6.05, 6.45, 20.06], [3.53, 4.3, 20.06], [-9.78, 6.45, 20.06], [-6.88, 8.6, 20.06], [-6.05, 9.68, 21.92], [-8.44, 7.53, 21.92], [2.18, 3.23, 21.92], [-6.88, 11.83, 21.92], [-6.02, 6.49, 23.75], [3.54, 4.3, 23.8], [-9.8, 6.45, 23.78], [-6.91, 8.61, 23.79], [-6.05, 9.64, 25.71], [-8.58, 7.53, 25.75], [2.24, 3.31, 25.74], [-6.79, 11.86, 25.73], [-5.85, 6.96, 26.5], [3.77, 4.39, 27.54], [-9.6, 6.28, 27.71], [-7.04, 8.57, 27.5], [0.23, 3.69, 7.54], [3.54, 7.5, 7.33], [-3.74, 3.06, 6.88], [-1.03, 5.47, 6.95], [5.87, 6.39, 8.83], [-2.48, 4.26, 8.71], [2.14, 6.4, 8.97], [-0.86, 2.17, 8.88], [-0.04, 3.25, 10.77], [3.54, 7.52, 10.81], [-3.77, 3.23, 10.73], [-0.93, 5.38, 10.76], [5.91, 6.45, 12.61], [-2.45, 4.3, 12.61], [2.18, 6.45, 12.61], [-0.9, 2.15, 12.61], [-0.07, 3.23, 14.47], [3.53, 7.53, 14.47], [-3.8, 3.23, 14.47], [-0.9, 5.38, 14.47], [5.91, 6.45, 16.33], [-2.45, 4.3, 16.33], [2.18, 6.45, 16.33], [-0.9, 2.15, 16.33], [-0.07, 3.23, 18.19], [3.53, 7.53, 18.19], [-3.8, 3.23, 18.19], [-0.9, 5.38, 18.19], [5.91, 6.45, 20.06], [-2.45, 4.3, 20.06], [2.18, 6.45, 20.06], [-0.9, 2.15, 20.06], [-0.07, 3.23, 21.92], [3.53, 7.53, 21.92], [-3.8, 3.23, 21.92], [-0.9, 5.38, 21.92], [5.9, 6.44, 23.79], [-2.44, 4.29, 23.73], [2.23, 6.46, 23.82], [-0.9, 2.14, 23.76], [-0.0, 3.29, 25.55], [3.6, 7.53, 25.75], [-3.78, 3.19, 25.65], [-0.84, 5.42, 25.6], [-5.91, 12.77, 27.78], [-2.38, 4.39, 27.3], [2.22, 6.37, 27.69], [-0.81, 2.24, 27.36], [-6.83, 11.33, 53.63], [-5.36, 8.1, 53.08], [-8.38, 6.72, 51.94], [2.71, 3.76, 51.63], [-6.62, 9.39, 51.01], [-5.2, 6.28, 51.02], [-5.51, 11.92, 50.52], [-0.35, 2.51, 50.18], [-6.56, 7.54, 49.02], [3.85, 4.3, 48.32], [-9.59, 6.26, 47.5], [0.81, 3.03, 46.76], [-5.35, 8.08, 45.74], [-6.21, 11.52, 45.34], [-0.56, 4.33, 44.73], [0.88, 1.1, 44.76], [-8.43, 6.82, 44.15], [2.67, 3.81, 43.75], [-0.49, 2.41, 42.73], [-5.05, 12.07, 41.98], [-6.52, 7.59, 41.16], [3.88, 4.35, 40.42], [0.71, 2.95, 39.4], [-9.12, 6.39, 39.0], [-6.47, 5.66, 38.39], [-8.02, 8.88, 38.43], [-5.36, 8.14, 37.81], [-6.22, 11.59, 37.42], [2.58, 3.73, 36.39], [-7.96, 6.95, 35.65], [-0.46, 2.46, 34.83], [-5.0, 12.1, 34.05], [3.75, 4.23, 33.02], [-6.03, 7.76, 32.55], [-3.24, 7.07, 32.02], [-4.86, 10.25, 32.06], [0.71, 2.96, 31.52], [-9.23, 6.63, 30.83], [-6.53, 11.52, 30.0], [-4.7, 8.31, 29.37], [-3.84, 4.88, 53.63], [-2.36, 1.65, 53.08], [0.59, 6.72, 51.94], [-6.26, 3.76, 51.63], [-3.63, 2.94, 51.01], [3.78, 6.28, 51.02], [-2.51, 5.47, 50.52], [-3.34, 8.97, 50.18], [2.42, 7.54, 49.02], [-5.13, 4.3, 48.32], [-0.62, 6.26, 47.5], [-2.18, 9.48, 46.76], [-2.36, 1.63, 45.74], [-3.22, 5.07, 45.34], [-3.55, 10.79, 44.73], [-2.12, 7.56, 44.76], [0.54, 6.82, 44.15], [-6.3, 3.81, 43.75], [-3.48, 8.86, 42.73], [-2.06, 5.62, 41.98], [2.46, 7.59, 41.16], [-5.09, 4.35, 40.42], [-2.28, 9.4, 39.4], [-0.15, 6.39, 39.0], [2.51, 5.66, 38.39], [0.96, 8.88, 38.43], [-2.37, 1.69, 37.81], [-3.23, 5.14, 37.42], [-6.39, 3.73, 36.39], [1.01, 6.95, 35.65], [-3.45, 8.91, 34.83], [-1.97, 5.77, 34.04], [-5.16, 4.31, 32.95], [2.86, 7.72, 32.93], [-0.4, 0.52, 32.15], [-1.83, 3.78, 32.18], [-2.26, 9.63, 31.33], [-0.06, 6.4, 30.78], [-3.12, 4.92, 30.14], [-2.25, 1.6, 29.78]], "largest_force_eV_per_A": 0.043}, "run_times": ["structure search with the learned potential PET-MAD and D3 (224 atoms): 350 s on 16 vCPUs (AMD EPYC).", "r²SCAN+rVV10 potentials and edges of a bulk crystal in our DFT code, 2 runs (4 to 10 atoms): 6 to 10 s each on 16 vCPUs (AMD EPYC).", "HSE06 band edges of a bulk crystal in our DFT code, 2 runs (4 to 10 atoms): 11 to 20 s each on 16 vCPUs (AMD EPYC, Intel Xeon).", "r²SCAN+rVV10 relaxation of a slab in our DFT code, 3 runs (80 to 224 atoms): 121 to 1,167 s each on 16 vCPUs (Intel Xeon).", "r²SCAN+rVV10 single point of a slab in our DFT code (224 atoms): 515 s on 60 vCPUs (Intel Xeon).", "r²SCAN+rVV10 single point of a slab in our DFT code, 2 runs (80 to 144 atoms): 111 to 139 s each on 16 vCPUs (Intel Xeon)."]}